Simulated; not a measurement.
{"subject": "Diffusion of B along the Σ9 (114)[1-10] symmetric tilt boundary of Mo (bcc)", "series": ["Solutes and the host's own atoms diffusing along the Σ9 (114)[1-10] symmetric tilt boundary of Mo (bcc), in which the moving element changes", "Diffusion of B along grain boundaries of Mo (bcc), in which the boundary changes", "Diffusion of B along the Σ9 (114)[1-10] symmetric tilt boundary of metals, in which the host changes"], "method": "Plane-wave PAW r²SCAN, at a cutoff of 450 eV, with no spin–orbit coupling, zero-point energy, tunnelling or entropy. The periodic cell has 144 sites and one defect, 8.9 Å from its images. Its size is fixed, as are the atoms at its second boundary, 13.6 Å away. The perfect crystal's cell has 128 sites, and meshes that are about as dense. A learned potential proposed the defect's forms and the hops between them, some of several atoms at once, within about 4.5 Å of the boundary. An optimiser of ours then relaxed on r²SCAN's forces the forms that might be lowest, and the forms and saddles of the lowest routes, aiming at 0.03 eV/Å, on 5 k-points and with a Gaussian smearing of 0.25 eV. Those runs had no spin. Hops in which atoms pass from site to site in a ring round the cell were left out. Each relaxed hop was traced from end to end, in steps that move no atom by more than about 1 Å, so a short one may have no points but its ends and its top. No frequencies were calculated. Each energy is a single point on 24 k-points, with a search for lower electronic states, extrapolated from a smearing of 0.15 eV. There the program solves a few k-points and interpolates to the rest, and the search's trials take a coarser mesh. The other methods are such single points on r²SCAN's deciding structures, on 24 k-points, scaled to their own volume of Mo: PBEsol (300 eV, lengths × 0.9932) and RPBE (300 eV, lengths × 1.008). Lengths, charges and moments are r²SCAN's. A route is a chain of hops that carries B on without end, at least partly along the named direction, and its migration barrier is its highest point over that defect's lowest form. Each activation energy counts from the lowest state in its own cell, so where the boundary binds the mover it can have a higher one than the crystal and still carry more. An activation energy adds the cost of forming that defect from the lowest state of B in the same cell, with the host's atoms taken from or given to the perfect crystal. B was made to travel only as an interstitial.", "known_errors": "In random cases without a gap, a second search, twice as hard and on another potential, changed the easiest direction's value by 0.03 eV on average (2% of the mean value), and by over 0.1 eV in 4 of 32, and the other direction's by 0.02 eV on average (1% of the mean value), and by over 0.1 eV in 3 of 32. In tests, mostly of metals' grain boundaries, a new search in a cell of about twice the area changed the easiest direction's value by 0.15 eV on average (8% of the mean value), and by over 0.1 eV in 7 of 12, and the other direction's by 0.13 eV on average (6% of the mean value), and by over 0.1 eV in 3 of 11. One ordered boundary or interface at 0 K isn't a real one, which is more disordered and has many routes.", "lab_check": "This sort missed its lab check, of activation energies in metals. Differences between guests in one metal were off by 0.41 eV, or 148% of their measured size. Differences between metals' self-diffusion were off by 0.50 eV, or 54% of their measured size. Most guests' measurements are of the triple product, which includes segregation, and were compared with the route's top over the guest in the perfect crystal. The median of three of our higher-energy boundaries stood for a polycrystal. Each was taken in its easiest direction, though a real polycrystal needs the harder ones too.", "clean_boundary": {"method": "r²SCAN", "crystal": "bcc", "sigma": 9, "disorientation_deg": 38.94, "energy_J_m2": 2.092, "excess_volume_A": 0.28, "work_of_separation_J_m2": 4.62, "roomiest_hole_radius_A": 2.16, "roomiest_hole_radius_in_the_bulk_A": 1.76, "repeat_in_coincidence_cells": 1, "found_by": "A search of 4,079 trials on interatomic potentials, ranked by the learned PET-MAD, varied the grains' slide, the boundary's number of atoms and its repeat, at the crystal's composition. r²SCAN relaxed the lowest candidates, and this is the lowest of those that ended soundly, or the simplest that ties with it."}, "in_the_perfect_crystal": [{"defect": "B on a site", "searched": {"PET-MAD": {"starts": 5, "forms": 1}, "r²SCAN": {"forms": 1}}, "forms": [{"form": "A", "B": {"neighbours_A": {"Mo": [2.45, 2.46, 2.46, 2.47, 2.63]}, "next_atom_beyond_those_A": 3.0, "Voronoi_volume_A3": 14.9, "from_the_nearest_Mo_site_A": 0.48, "Bader_charge_e": -0.77}, "over_the_lowest_form_eV": {"r²SCAN": 0.0}}], "lowest_form_over_the_lowest_state_of_B_here_eV": {"r²SCAN": 0.35, "PBEsol": 0.19, "RPBE": 0.39}}, {"defect": "B as an interstitial", "searched": {"PET-MAD": {"starts": 18, "forms": 2, "paths": 10}, "r²SCAN": {"forms": 1, "paths": 1}}, "forms": [{"form": "A", "B": {"neighbours_A": {"Mo": [1.98, 1.98, 2.2, 2.2, 2.21, 2.21]}, "next_atom_beyond_those_A": 3.53, "Voronoi_volume_A3": 9.6, "Bader_charge_e": -1.09}, "over_the_lowest_form_eV": {"r²SCAN": 0.0}}], "lowest_form_over_the_lowest_state_of_B_here_eV": {"r²SCAN": 0.0, "PBEsol": 0.0, "RPBE": 0.0}, "main_hops": [{"hop": 1, "between_forms": ["A", "A"], "atoms_that_move_A": [["B", 1.58]], "B_at_the_top": {"neighbours_A": {"Mo": [2.04, 2.04, 2.04, 2.04]}, "next_atom_beyond_those_A": 2.77, "Voronoi_volume_A3": 10.5, "Bader_charge_e": -0.88}, "top_over_its_two_ends_eV": {"r²SCAN": [1.28, 1.28]}, "top_over_the_lowest_form_eV": {"r²SCAN": 1.28}}], "lowest_route_in_any_direction": {"hops_in_a_repeat": 2, "repeat_A": 3.15, "highest_hop": 1, "migration_barrier_eV": {"r²SCAN": 1.28, "PBEsol": 1.24, "RPBE": 1.2}}}], "at_the_boundary": [{"defect": "B on a site", "searched": {"PET-MAD": {"starts": 28, "forms": 13}, "r²SCAN": {"forms": 1}}, "forms": [{"form": "A", "B": {"height_A": 0.1, "neighbours_A": {"Mo": [2.33, 2.47, 2.52, 2.55, 2.55, 2.55, 2.55, 2.74, 2.76, 3.1, 3.1]}, "next_atom_beyond_those_A": 4.12, "Voronoi_volume_A3": 12.9, "from_the_nearest_Mo_site_A": 0.25, "Bader_charge_e": -1.0}, "over_the_lowest_form_eV": {"r²SCAN": 0.0}}], "lowest_form_over_the_lowest_state_of_B_here_eV": {"r²SCAN": 1.3, "PBEsol": 1.25, "RPBE": 1.34}}, {"defect": "B as an interstitial", "searched": {"PET-MAD": {"starts": 102, "forms": 30, "paths": 401}, "r²SCAN": {"forms": 7, "paths": 4, "further_tops_looked_at": 28}}, "forms": [{"form": "A", "B": {"height_A": 0.1, "neighbours_A": {"Mo": [2.25, 2.25, 2.25, 2.27, 2.27, 2.28, 2.3]}, "next_atom_beyond_those_A": 3.35, "Voronoi_volume_A3": 10.6, "Bader_charge_e": -1.12}, "over_the_lowest_form_eV": {"r²SCAN": 0.0}}, {"form": "B", "B": {"height_A": 0.1, "neighbours_A": {"Mo": [2.25, 2.25, 2.26, 2.26, 2.27, 2.28, 2.29]}, "next_atom_beyond_those_A": 3.35, "Voronoi_volume_A3": 10.6, "Bader_charge_e": -1.12}, "over_the_lowest_form_eV": {"r²SCAN": 0.01}}, {"form": "C", "B": {"height_A": 1.49, "neighbours_A": {"Mo": [2.11, 2.17, 2.22, 2.27, 2.27, 2.27]}, "next_atom_beyond_those_A": 3.18, "Voronoi_volume_A3": 11.1, "Bader_charge_e": -1.04}, "over_the_lowest_form_eV": {"r²SCAN": 0.91}}, {"form": "D", "B": {"height_A": 1.69, "neighbours_A": {"Mo": [2.11, 2.17, 2.23, 2.27, 2.27, 2.27]}, "next_atom_beyond_those_A": 3.21, "Voronoi_volume_A3": 11.1, "Bader_charge_e": -1.04}, "over_the_lowest_form_eV": {"r²SCAN": 0.97}}, {"form": "E", "B": {"height_A": 2.38, "neighbours_A": {"Mo": [2.03, 2.12, 2.14, 2.19, 2.19, 2.34]}, "next_atom_beyond_those_A": 3.57, "Voronoi_volume_A3": 11.2, "Bader_charge_e": -1.05}, "host_atoms_well_off_their_sites": 1, "over_the_lowest_form_eV": {"r²SCAN": 3.2}}], "lowest_form_over_the_lowest_state_of_B_here_eV": {"r²SCAN": 0.0, "PBEsol": 0.0, "RPBE": 0.0}, "main_hops": [{"hop": 1, "between_forms": ["A", "D"], "atoms_that_move_A": [["B", 2.82]], "B_at_the_top": {"height_A": 1.11, "neighbours_A": {"Mo": [2.09, 2.18, 2.25, 2.27, 2.29]}, "next_atom_beyond_those_A": 3.02, "Voronoi_volume_A3": 12.8, "Bader_charge_e": -0.82}, "top_over_its_two_ends_eV": {"r²SCAN": [1.91, 0.95]}, "top_over_the_lowest_form_eV": {"r²SCAN": 1.91}}, {"hop": 2, "between_forms": ["A", "C"], "atoms_that_move_A": [["B", 2.82]], "B_at_the_top": {"height_A": 0.95, "neighbours_A": {"Mo": [2.08, 2.17, 2.25, 2.3, 2.35]}, "next_atom_beyond_those_A": 2.97, "Voronoi_volume_A3": 13.0, "Bader_charge_e": -0.79}, "top_over_its_two_ends_eV": {"r²SCAN": [1.98, 1.07]}, "top_over_the_lowest_form_eV": {"r²SCAN": 1.98}}, {"hop": 3, "between_forms": ["A", "E"], "atoms_that_move_A": [["B", 2.8], ["Mo", 1.07]], "B_at_the_top": {"height_A": 1.75, "neighbours_A": {"Mo": [2.09, 2.1, 2.3, 2.3, 2.49]}, "next_atom_beyond_those_A": 2.85, "Voronoi_volume_A3": 13.3, "Bader_charge_e": -0.84}, "top_over_its_two_ends_eV": {"r²SCAN": [3.44, 0.24]}, "top_over_the_lowest_form_eV": {"r²SCAN": 3.44}}, {"hop": 4, "between_forms": ["E", "C"], "atoms_that_move_A": [["B", 2.85], ["Mo", 1.07]], "B_at_the_top": {"height_A": 2.59, "neighbours_A": {"Mo": [1.98, 2.01, 2.15, 2.2, 2.2, 2.23]}, "next_atom_beyond_those_A": 3.53, "Voronoi_volume_A3": 9.6, "Bader_charge_e": -1.1}, "top_over_its_two_ends_eV": {"r²SCAN": [0.37, 2.67]}, "top_over_the_lowest_form_eV": {"r²SCAN": 3.57}}], "lowest_route_along_[1-10]": {"hops_in_a_repeat": 2, "repeat_A": {"[1-10]": 4.46, "[22-1]": 0.0}, "highest_hop": 1, "migration_barrier_eV": {"r²SCAN": 1.91, "PBEsol": 1.93, "RPBE": 1.82}}, "lowest_route_along_[22-1]": {"hops_in_a_repeat": 3, "repeat_A": {"[1-10]": 2.23, "[22-1]": 4.73}, "highest_hop": 4, "migration_barrier_eV": {"r²SCAN": 3.57, "PBEsol": 3.62, "RPBE": 3.3}}}], "result": {"in the perfect crystal": {"carried_in_r²SCAN_by": "B as an interstitial", "activation_energy_eV": {"r²SCAN": 1.28, "PBEsol": 1.24, "RPBE": 1.2}}, "along [1-10]": {"carried_in_r²SCAN_by": "B as an interstitial", "activation_energy_eV": {"r²SCAN": 1.91, "PBEsol": 1.93, "RPBE": 1.82}}, "along [22-1]": {"carried_in_r²SCAN_by": "B as an interstitial", "activation_energy_eV": {"r²SCAN": 3.57, "PBEsol": 3.62, "RPBE": 3.3}}, "segregation_energy_eV_negative_if_bound": {"r²SCAN": -3.45, "PBEsol": -3.47, "RPBE": -3.19}, "easiest_top_over_the_lowest_state_in_the_perfect_crystal_eV": {"r²SCAN": -1.54, "PBEsol": -1.54, "RPBE": -1.37}, "easiest_direction_less_the_perfect_crystal_eV": {"r²SCAN": 0.63, "PBEsol": 0.69, "RPBE": 0.62}, "agreement": "The methods agree on the sign. In r²SCAN, PBEsol and RPBE the activation energy is higher along the boundary. They span 0.07 eV, or 10% of the largest.", "with_the_segregation_energy_counted": {"about": "That difference plus the segregation energy is the change in the activation energy of the flux of B, while it's dilute and in equilibrium with the perfect crystal. A strongly bound one soon fills its sites, and then gains less.", "easiest_direction_less_the_perfect_crystal_eV": {"r²SCAN": -2.82, "PBEsol": -2.78, "RPBE": -2.57}, "agreement": "The methods agree on the sign. In r²SCAN, PBEsol and RPBE that flux has a lower activation energy along the boundary. They span 0.25 eV, or 9% of the largest."}, "log10_rates": {"about": "The common logarithm of (kT/h) exp(−E/kT), per second, with that activation energy as E. The prefactor is assumed, and entropies and correlation are left out, so it may be off by a few powers of ten.", "at_100_C": {"easiest direction": {"r²SCAN": -12.9, "PBEsol": -13.2, "RPBE": -11.7, "spread": 1.5}, "perfect crystal": {"r²SCAN": -4.4, "PBEsol": -3.9, "RPBE": -3.3, "spread": 1.1}}, "at_400_C": {"easiest direction": {"r²SCAN": -1.2, "PBEsol": -1.3, "RPBE": -0.5, "spread": 0.8}, "perfect crystal": {"r²SCAN": 3.6, "PBEsol": 3.9, "RPBE": 4.2, "spread": 0.6}}}}, "structures": {"of": "B as an interstitial, at the boundary, relaxed in r²SCAN", "cell_A": [[8.9117, 0.0, 0.0], [0.0, 9.4523, 0.0], [0.0, 0.0, 27.2938]], "boundary_at_z_A": 13.65, "symbols": "Mo Mo Mo Mo Mo Mo Mo Mo Mo Mo Mo Mo Mo Mo Mo Mo Mo Mo Mo Mo Mo Mo Mo Mo Mo Mo Mo Mo Mo Mo Mo Mo Mo Mo Mo Mo Mo Mo Mo Mo Mo Mo Mo Mo Mo Mo Mo Mo Mo Mo Mo Mo Mo Mo Mo Mo Mo Mo Mo Mo Mo Mo Mo Mo Mo Mo Mo Mo Mo Mo Mo Mo Mo Mo Mo Mo Mo Mo Mo Mo Mo Mo Mo Mo Mo Mo Mo Mo Mo Mo Mo Mo Mo Mo Mo Mo Mo Mo Mo Mo Mo Mo Mo Mo Mo Mo Mo Mo Mo Mo Mo Mo Mo Mo Mo Mo Mo Mo Mo Mo Mo Mo Mo Mo Mo Mo Mo Mo Mo Mo Mo Mo Mo Mo Mo Mo Mo Mo Mo Mo Mo Mo Mo Mo B", "lowest_form_A": [[1.11, 3.7, 0.08], [1.11, 1.07, 0.3], [-1.11, 3.19, 1.47], [3.34, 0.53, 25.36], [-1.11, 3.08, 26.03], [5.57, 3.7, 0.08], [5.57, 1.07, 0.3], [3.34, 3.19, 1.47], [7.8, 0.53, 25.36], [3.34, 3.08, 26.03], [3.34, 8.43, 0.08], [3.34, 5.8, 0.3], [1.11, 7.92, 1.47], [5.57, 5.26, 25.36], [1.11, 7.8, 26.03], [7.8, 8.43, 0.08], [7.8, 5.8, 0.3], [5.57, 7.92, 1.47], [10.03, 5.26, 25.36], [5.57, 7.8, 26.03], [3.34, 0.62, 2.09], [1.12, 2.66, 2.86], [1.12, 0.06, 3.55], [3.34, 2.12, 4.34], [1.12, 4.25, 5.04], [1.12, 1.62, 5.81], [-1.11, 3.72, 6.52], [3.34, 1.08, 7.3], [1.12, 3.19, 8.01], [1.11, 0.56, 8.77], [-1.11, 2.68, 9.49], [3.34, 0.0, 10.26], [1.12, 2.14, 10.97], [-1.11, 4.18, 11.68], [3.35, 1.62, 12.38], [1.08, 0.96, 13.73], [1.1, 3.6, 13.92], [3.34, 1.57, 15.1], [-1.12, 4.11, 15.78], [1.11, 2.07, 16.52], [1.1, 4.68, 17.23], [-1.12, 2.6, 18.01], [1.11, 0.47, 18.71], [1.11, 3.1, 19.48], [3.34, 0.99, 20.19], [-1.12, 3.63, 20.98], [1.11, 1.52, 21.69], [1.11, 4.14, 22.44], [3.34, 2.02, 23.16], [-1.11, 4.68, 23.94], [1.11, 2.56, 24.65], [7.8, 0.62, 2.09], [5.57, 2.66, 2.86], [5.57, 0.06, 3.55], [7.8, 2.12, 4.34], [5.57, 4.25, 5.04], [5.57, 1.62, 5.81], [3.35, 3.72, 6.51], [7.8, 1.08, 7.31], [5.57, 3.19, 8.01], [5.58, 0.56, 8.77], [3.34, 2.67, 9.47], [7.8, 0.02, 10.28], [5.57, 2.14, 10.97], [3.35, 4.2, 11.61], [7.8, 1.62, 12.37], [5.61, 0.96, 13.73], [5.57, 3.6, 13.92], [7.8, 1.54, 15.12], [3.34, 4.15, 15.88], [5.57, 2.07, 16.52], [5.58, 4.68, 17.23], [3.34, 2.59, 18.02], [5.57, 0.47, 18.71], [5.57, 3.1, 19.48], [7.8, 0.99, 20.18], [3.34, 3.63, 20.98], [5.57, 1.52, 21.69], [5.57, 4.14, 22.44], [7.8, 2.02, 23.15], [3.34, 4.68, 23.94], [5.57, 2.56, 24.65], [5.57, 5.35, 2.08], [3.34, 7.38, 2.85], [3.34, 4.78, 3.55], [5.57, 6.85, 4.34], [3.34, 8.97, 5.04], [3.35, 6.34, 5.8], [1.12, 8.45, 6.52], [5.57, 5.81, 7.31], [3.34, 7.92, 8.02], [3.34, 5.3, 8.75], [1.11, 7.4, 9.49], [5.58, 4.75, 10.26], [3.35, 6.88, 10.99], [1.12, 8.9, 11.7], [5.57, 6.34, 12.38], [3.34, 5.71, 13.74], [3.34, 8.39, 13.9], [5.57, 6.27, 15.11], [1.12, 8.83, 15.76], [3.34, 6.81, 16.52], [3.34, 9.38, 17.22], [1.11, 7.32, 18.01], [3.34, 5.21, 18.74], [3.34, 7.83, 19.47], [5.57, 5.72, 20.19], [1.11, 8.36, 20.98], [3.34, 6.25, 21.69], [3.34, 8.87, 22.44], [5.57, 6.75, 23.16], [1.11, 9.41, 23.94], [3.34, 7.28, 24.66], [10.03, 5.35, 2.08], [7.8, 7.38, 2.86], [7.8, 4.78, 3.55], [10.03, 6.85, 4.34], [7.8, 8.97, 5.04], [7.8, 6.34, 5.8], [5.57, 8.45, 6.52], [10.03, 5.81, 7.31], [7.8, 7.92, 8.02], [7.8, 5.29, 8.76], [5.58, 7.4, 9.49], [10.02, 4.75, 10.26], [7.8, 6.87, 11.0], [5.57, 8.89, 11.7], [10.03, 6.34, 12.38], [7.8, 5.71, 13.74], [7.79, 8.35, 13.88], [10.03, 6.27, 15.11], [5.56, 8.83, 15.76], [7.8, 6.8, 16.51], [7.8, 9.39, 17.21], [5.57, 7.32, 18.01], [7.8, 5.2, 18.72], [7.8, 7.83, 19.47], [10.02, 5.72, 20.19], [5.57, 8.36, 20.98], [7.8, 6.25, 21.69], [7.8, 8.87, 22.44], [10.02, 6.75, 23.16], [5.57, 9.41, 23.94], [7.8, 7.28, 24.65], [3.34, 3.43, 13.74]], "top_of_the_easiest_route_A": [[1.11, 3.7, 0.08], [1.11, 1.07, 0.3], [-1.11, 3.19, 1.47], [3.34, 0.53, 25.36], [-1.11, 3.08, 26.03], [5.57, 3.7, 0.08], [5.57, 1.07, 0.3], [3.34, 3.19, 1.47], [7.8, 0.53, 25.36], [3.34, 3.08, 26.03], [3.34, 8.43, 0.08], [3.34, 5.8, 0.3], [1.11, 7.92, 1.47], [5.57, 5.26, 25.36], [1.11, 7.8, 26.03], [7.8, 8.43, 0.08], [7.8, 5.8, 0.3], [5.57, 7.92, 1.47], [10.03, 5.26, 25.36], [5.57, 7.8, 26.03], [3.35, 0.63, 2.08], [1.12, 2.66, 2.86], [1.13, 0.07, 3.55], [3.36, 2.14, 4.34], [1.14, 4.27, 5.04], [1.14, 1.64, 5.8], [-1.08, 3.75, 6.51], [3.37, 1.1, 7.31], [1.15, 3.22, 8.0], [1.15, 0.6, 8.77], [-1.07, 2.71, 9.46], [3.38, 0.06, 10.3], [1.17, 2.18, 10.97], [-0.99, 4.23, 11.64], [3.37, 1.7, 12.4], [1.12, 1.03, 13.73], [1.07, 3.63, 13.92], [3.26, 1.45, 15.2], [-1.15, 4.1, 15.78], [1.05, 2.03, 16.55], [1.05, 4.65, 17.23], [-1.14, 2.57, 18.02], [1.08, 0.44, 18.72], [1.08, 3.08, 19.49], [3.31, 0.96, 20.2], [-1.14, 3.62, 20.99], [1.09, 1.5, 21.69], [1.1, 4.13, 22.45], [3.33, 2.01, 23.16], [-1.12, 4.68, 23.94], [1.11, 2.55, 24.66], [7.81, 0.63, 2.08], [5.58, 2.67, 2.85], [5.58, 0.07, 3.55], [7.82, 2.14, 4.34], [5.59, 4.27, 5.03], [5.6, 1.64, 5.8], [3.37, 3.75, 6.51], [7.83, 1.1, 7.3], [5.6, 3.22, 8.0], [5.6, 0.59, 8.77], [3.38, 2.71, 9.47], [7.84, 0.05, 10.27], [5.62, 2.16, 10.93], [3.38, 4.23, 11.65], [7.85, 1.64, 12.36], [5.56, 1.16, 13.77], [5.82, 3.82, 13.09], [7.79, 1.54, 15.12], [3.24, 4.09, 15.84], [5.52, 1.99, 16.61], [5.53, 4.63, 17.24], [3.28, 2.56, 18.05], [5.54, 0.43, 18.72], [5.54, 3.08, 19.5], [7.77, 0.96, 20.19], [3.32, 3.62, 20.99], [5.55, 1.5, 21.69], [5.55, 4.13, 22.45], [7.78, 2.01, 23.16], [3.33, 4.67, 23.94], [5.57, 2.55, 24.65], [5.58, 5.36, 2.08], [3.35, 7.39, 2.86], [3.36, 4.79, 3.55], [5.59, 6.87, 4.34], [3.36, 8.99, 5.04], [3.37, 6.36, 5.8], [1.14, 8.48, 6.52], [5.6, 5.84, 7.29], [3.38, 7.95, 8.02], [3.38, 5.33, 8.76], [1.16, 7.45, 9.49], [5.62, 4.81, 10.21], [3.39, 6.92, 10.99], [1.16, 8.93, 11.7], [5.61, 6.42, 12.38], [3.35, 5.68, 13.75], [3.38, 8.34, 13.8], [5.55, 6.21, 15.14], [1.07, 8.81, 15.76], [3.31, 6.76, 16.52], [3.3, 9.34, 17.24], [1.08, 7.29, 18.01], [3.31, 5.18, 18.74], [3.31, 7.8, 19.48], [5.54, 5.69, 20.19], [1.09, 8.34, 20.98], [3.32, 6.23, 21.7], [3.33, 8.86, 22.44], [5.56, 6.74, 23.16], [1.1, 9.4, 23.94], [3.34, 7.28, 24.66], [10.03, 5.36, 2.08], [7.81, 7.39, 2.86], [7.81, 4.8, 3.55], [10.04, 6.87, 4.34], [7.82, 8.99, 5.04], [7.82, 6.36, 5.8], [5.6, 8.48, 6.52], [10.06, 5.84, 7.3], [7.83, 7.95, 8.02], [7.84, 5.33, 8.76], [5.61, 7.45, 9.49], [10.07, 4.8, 10.25], [7.84, 6.93, 10.99], [5.6, 8.97, 11.76], [10.09, 6.38, 12.37], [7.84, 5.78, 13.74], [7.75, 8.41, 13.97], [10.02, 6.27, 15.11], [5.54, 8.79, 15.69], [7.76, 6.76, 16.51], [7.76, 9.35, 17.21], [5.54, 7.29, 18.01], [7.76, 5.18, 18.73], [7.77, 7.8, 19.47], [10.0, 5.7, 20.19], [5.55, 8.34, 20.98], [7.78, 6.23, 21.69], [7.78, 8.86, 22.44], [10.01, 6.74, 23.16], [5.56, 9.4, 23.95], [7.79, 7.28, 24.66], [4.82, 3.06, 14.76]]}, "run_times": ["search for forms and paths on the learned potential PET-MAD, 14 runs (128 to 145 atoms): 2 to 510 s each on 8 vCPUs (AMD EPYC, Intel Xeon).", "search for forms and paths on the learned potential PET-MAD (145 atoms): 4,057 s on 16 vCPUs (AMD EPYC).", "r²SCAN relaxations of forms, paths and saddles in the DFT code, in which at least one calculation stopped for want of memory, 8 runs: 694 to 2,715 s each on 8 vCPUs (AMD EPYC, Intel Xeon).", "r²SCAN relaxations of forms, paths and saddles in the DFT code, 8 runs (144 to 145 atoms): 695 to 3,026 s each on 16 vCPUs (AMD EPYC, Intel Xeon).", "r²SCAN single point, with a search for lower electronic states, in the DFT code, 4 runs (128 to 144 atoms): 31 to 51 s each on one H100.", "PBEsol stresses of the perfect crystal, for its lattice, in the DFT code (1 atoms): 5 s on 16 vCPUs (AMD EPYC).", "PBEsol single point, with a search for lower electronic states, in the DFT code, 8 runs (128 to 145 atoms): 20 to 47 s each on one H100.", "RPBE stresses of the perfect crystal, for its lattice, in the DFT code (1 atoms): 4 s on 16 vCPUs (AMD EPYC).", "RPBE single point, with a search for lower electronic states, in the DFT code, 8 runs (128 to 145 atoms): 15 to 47 s each on one H100.", "r²SCAN relaxations of forms, paths and saddles in the DFT code, 28 runs (128 to 145 atoms): 266 to 4,142 s each on 8 vCPUs (AMD EPYC, Intel Xeon).", "r²SCAN single point, with a search for lower electronic states, in the DFT code, 10 runs (128 to 145 atoms): 265 to 1,536 s each on 16 vCPUs (AMD EPYC, Intel Xeon, Intel Xeon 6975P-C).", "r²SCAN single point, with a search for lower electronic states, in the DFT code (144 atoms): 53 s on one H200.", "PBEsol single point, with a search for lower electronic states, in the DFT code (144 atoms): 33 s on one H200.", "RPBE single point, with a search for lower electronic states, in the DFT code (144 atoms): 27 s on one H200.", "PBEsol single point, with a search for lower electronic states, in the DFT code (128 atoms): 143 s on 16 vCPUs (AMD EPYC).", "RPBE single point, with a search for lower electronic states, in the DFT code (128 atoms): 108 s on 16 vCPUs (AMD EPYC)."]}